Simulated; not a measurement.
{"reaction": "Pt(CH3)2(CO)2 + Si2H6 → PtH(CH3)(CO)2 + CH3SiH2SiH3", "what": "Exchange of ligands in the gas: CH3 on Pt changes places with H on the Si of Si2H6.", "about": "One reaction of two uncharged molecules in the gas. The first is a precursor for atomic layer or chemical vapour deposition, a fragment of one or the product of its earlier exchanges, and the other a co-reactant, etchant, by-product or radical that it may meet. Such reactions run where doses overlap, and are only analogues of those on a surface. The reaction was listed by rule, so the same pair may react faster in another way, and its molecules may never have been made. Each is taken as a monomer, though some, such as BH3 and many of Al's, dimerise. Formulas show which atoms are joined, and no multiple bonds.", "method": {"program": "PySCF 2.15.1, in Gaussian basis sets with density fitting. Elements beyond Kr have scalar-relativistic core potentials, and lighter ones no relativity.", "search": "The learned potential OrbMol-v2 searched each molecule's shapes, conformers and spins. It sought the path from random guesses with the bonds half made, and by drawing the free molecules together, and followed each saddle down on both sides. Isomers of one complex are taken to interconvert freely.", "structures": "The lowest few forms of each molecule and the lowest path's saddles were relaxed in ωB97X-D3(BJ), in def2-TZVP with def2-SVP on C and H. So were that path's intermediates, and the reactants' complex and the deepest one where the potential binds them by over 34 kJ/mol, in one whole spin. That functional also gave the harmonic vibrations (by finite differences), the dipoles, the Mayer bond orders and the Hirshfeld charges, whose free atoms are spherical, spin-restricted Hartree–Fock ones.", "energies": "Single points on those structures in def2-TZVPD, with no counterpoise correction. ωB97M-V is the main method, and each molecule has the spin that is lowest in it. Open shells are unrestricted, and so is a singlet saddle, pair's complex or molecule with a partly filled d shell, where ωB97X-D3(BJ) finds that lower. Those states were tested for stability only in that functional, from which the others start. The d⁰ molecules of Cr, Ru and Os were tested too, unless a doubt says otherwise, but are taken as open shells only where all four functionals prefer that by 8 kJ/mol or more, since exact exchange favours it. Other singlet molecules are restricted and untested. r²SCAN has no exact exchange, and usually puts barriers too low. Spin–orbit coupling is left out, but for the levels of free O, OH and halogen atoms, which are from separate first-order PBE0 runs in our DFT code.", "CCSD(T)": "On restricted Hartree–Fock orbitals with a frozen core, in def2-TZVPP, plus MP2's change on going to def2-QZVPP. It isn't extrapolated to a complete basis. Transition metals' outer s and p shells, and the d shells of Ga to Br and In to I, are correlated in these valence bases with no counterpoise correction, which overbinds their saddles and complexes (by up to 26 kJ/mol, or 39%, in a few tests in MP2).", "thermal_terms": "Ideal gases at 1 bar, of rigid rotors with unscaled harmonic vibrations, each in one conformer. The entropy of modes under about 100 cm⁻¹ is damped by Grimme's formula. All the methods share these terms."}, "known_errors": ["Against measurements on small molecules, ωB97M-V missed three of our five marks. Its reaction enthalpies are off by 7 kJ/mol on average (8%) in 27 cases with no transition metal, which passed, and by 20 (24%) in 14 with one, which missed. Its 16 rates of abstraction are off threefold on average, which passed. Its 12 other rates are off twentyfold, and their changes between like cases by 106%, which missed. The worst are its only two of transition metals: Ti(NMe2)4 with NH3 is ten million times too slow, for no known reason, and Fe(CO)4 with H2, which changes spin, 20,000 times too fast. Its 20 activation energies are off by 7 kJ/mol (42%), which missed. In that order CCSD(T), which lacks that Ti case, is off by 6%, 16%, elevenfold, eightfold and 21%. Four more cases have no calculated rate. Nearly all the rates are of silanes and germanes, and none is of Mo, W, Ru, Rh or Ir, nor of an exchange between centres, a silylation, an addition to an oxo or a transfer of O.", "In 47 random cases with a rate, most of them small, a separate search from other random starts gave one over ten times higher in 1 (2%), by 300,000 times, and over ten times lower in 2.", "DFT refines only the potential's lowest saddle for a stage, unless that fails. "], "molecules": {"Pt(CH3)2(CO)2": {"spin": "singlet", "reacting_bonds": ["Pt–C 2.09 Å, order 0.88"], "charges_e": ["Pt +0.27"], "dipole_D": 1.46, "symmetry_number": 2}, "Si2H6": {"spin": "singlet", "reacting_bonds": ["Si–H 1.49 Å, order 0.95"], "charges_e": ["Si +0.20"], "dipole_D": 0.0, "symmetry_number": 6}, "PtH(CH3)(CO)2": {"spin": "singlet", "reacting_bonds": ["Pt–H 1.60 Å, order 0.85"], "charges_e": ["Pt +0.19"], "dipole_D": 1.66, "symmetry_number": 1}, "CH3SiH2SiH3": {"spin": "singlet", "reacting_bonds": ["Si–C 1.88 Å, order 1.11"], "charges_e": ["Si +0.23"], "dipole_D": 0.92, "symmetry_number": 1}}, "reaction_enthalpy_at_298_K_kJ_mol": {"ωB97M-V": -42.7, "PW6B95-D3(BJ)": -39.9, "PBE0-D3(BJ)": -41.9, "r²SCAN-D4": -39.3, "CCSD(T)": -34.3, "range": "8.4 kJ/mol, 21% of their mean size", "signs": "agree"}, "of_which_zero_point_kJ_mol": 1.2, "reaction_entropy_at_298_K_J_mol_K": 19.2, "ωB97M-V_reaction_free_energy_at_1_bar_kJ_mol": {"100 °C": -50.0, "200 °C": -52.0, "300 °C": -54.1, "400 °C": -56.2}, "paths": [{"whole_spin": "singlet", "tries": 240, "path": "None was found, which doesn't show that the reaction is slow."}], "run_times": ["search over shapes, conformers and spins, with the learned potential OrbMol-v2, 4 runs (8 to 13 atoms): 12 to 45 s each on 4 vCPUs (AMD EPYC, Intel Xeon).", "ωB97X-D3(BJ) relaxations and vibrations, and single points in four functionals, in PySCF, 2 runs (10 to 13 atoms): 398 to 477 s each on 8 vCPUs (AMD EPYC, Intel Xeon).", "ωB97X-D3(BJ) relaxations and vibrations, and single points in four functionals, in PySCF, 2 runs (8 to 11 atoms): 60 to 149 s each on 4 vCPUs (AMD EPYC).", "search for a reaction's path, with the learned potential OrbMol-v2, 2 runs (21 atoms): 1,004 to 1,689 s each on 16 vCPUs (AMD EPYC).", "CCSD(T) in a triple-zeta basis, and MP2 in that and a quadruple-zeta one, in PySCF, 2 runs (10 to 13 atoms): 626 to 2,012 s each on 16 vCPUs (AMD EPYC, Intel Xeon).", "CCSD(T) in a triple-zeta basis, and MP2 in that and a quadruple-zeta one, in PySCF (8 atoms): 59 s on 4 vCPUs (AMD EPYC).", "CCSD(T) in a triple-zeta basis, and MP2 in that and a quadruple-zeta one, in PySCF (11 atoms): 127 s on 8 vCPUs (AMD EPYC)."]}